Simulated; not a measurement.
{"subject": "The ideal tensile strength of the Σ7 (321)[-111] symmetric tilt boundary of Au (fcc), with Bi in place of Au", "series": ["Tensile strength of the Σ7 (321)[-111] symmetric tilt boundary of Au (fcc) with guests, at 3.1 atoms per nm²", "Tensile strength of grain boundaries of Au (fcc) with Bi"], "method": "Plane-wave PAW DFT in VASP 6.6.1 (our patched build, which its runs name), at 0 K, without vibrations or spin–orbit coupling. A periodic bicrystal is stretched along its boundaries' normal, with its width held at the bulk's and no shear strain, and its atoms are relaxed at each step. The strength is the highest normal stress on that path. r²SCAN, PBEsol and RPBE each have a path of their own, on their own lattice and with their own random shaking. The cell is too small for a crack or a dislocation to start locally, so this is an ideal strength, far above a real one. The cell has 44 sites, is 5.1 Å across at its narrowest, and has two equivalent boundaries about 12 Å apart. Their starting form was proposed by a search on potentials, relaxed by DFT in our DFT code, and scaled to VASP's lattice. Strains count from that clean cell's height. Each boundary has one Bi atom for every 0.32 nm², started at the site that was lowest for it in a wider cell, though another may be lower at this coverage. Whether so much would gather there isn't tested. A large guest's path starts compressed, and that of a small one on a site may start stretched. The clean boundary is pulled in the same cell, which may be wider than its smallest repeat, and so weaker. The steps are of 3% strain, until the stress has fallen by a fifth, or for three steps after its highest. A bicrystal goes on past such a fall while it has slid more than it has opened, and for up to six steps after its highest while its stress is rising again. Two more, of 1.5% and 0.75%, then start from the highest point so far, and from any earlier peak that it fell a fifth from. Each step's start is shaken by 0.02 Å, and relaxed without symmetry, by an optimiser of ours, to 0.008 eV/Å, or until its stress is 30% under the highest. So a stress that is marked as not fully relaxed shows only where we stopped, and might have fallen to nothing. No test for saddles follows, and the highest point usually lies slightly past an instability. The datasets are Au and Bi_d, the cutoff is 450 eV, and the Gaussian smearing is 0.15 eV. The bicrystal's mesh is 5×6×1. Stresses are corrected for the basis's own (Pulay) stress, which was found from the bulk's energies, and is +0.0 GPa in r²SCAN. The k-points that are listed for the lattice's runs are counted before the crystal's symmetry reduced them. The paths have no spin.", "known_errors": "In our tests, other shaking and a finer k-mesh changed 15 strengths of six boundaries by a median 2%, but one by over 10% (Cu with Bi), and moved Cu's stresses before the peak by up to 9% of its strength, and Al's by about 5%. Merely rerunning an Ir boundary that rearranges changed its strength by up to 12%. Doubling the cell's narrow side lowered the strength of Mo's Σ5 (310) by 11%, and made the Σ3 (111) of Mo and W give way sooner too, but didn't change that of NiAl's Σ5 (310). A second code, our DFT code, with the unstretched cell's height and shear relaxed, gave seven r²SCAN strengths from 5% lower to 0.5% higher. ", "lab_check": "This sort passed its lab check, of the sign of a guest's effect in metals, but with no margin. By the median of two or three boundaries, r²SCAN had the right sign for 36 of 37 pairs of guest and metal that mechanical tests find embrittled, and for 4 of 6 that they find strengthened. Three of those six changes are within 2% of zero, and it wrongly has Th weaken Ir by about 30%. Two more pairs had too few values. Most of the measurements are loose, and the strengths' sizes are unchecked.", "doubts": ["Some of these results are doubtful; see the notes after them."], "the_clean_boundary": {"strain_percent_and_stress_GPa": {"r²SCAN": [[0.0, -0.2], [3.0, 4.1], [6.0, 7.2], [9.0, 9.2], [12.0, 9.9], [15.0, 10.3], [15.75, 10.3], [16.5, 7.1, "not fully relaxed"], [18.0, 7.7]], "PBEsol": [[0.0, 0.0], [3.0, 5.0], [6.0, 8.6], [9.0, 11.0], [12.0, 12.2], [15.0, 12.6], [16.5, 12.8], [17.25, 9.9, "not fully relaxed"], [18.0, 10.2, "not fully relaxed"], [21.0, 9.2], [24.0, 8.8, "not fully relaxed"]], "RPBE": [[0.0, -0.4], [3.0, 2.9], [6.0, 5.2], [9.0, 6.7], [12.0, 7.2], [13.5, 7.2], [14.25, 5.0, "not fully relaxed"], [15.0, 5.0, "not fully relaxed"]]}, "strength_GPa": {"r²SCAN": 10.3, "PBEsol": 12.8, "RPBE": 7.2}, "r²SCAN_at_the_highest_stress": {"mean_sideways_stress_GPa": 10.8, "shear_stress_on_the_plane_GPa": 0.0}, "r²SCAN_structures": {"most_stretched_bond": {"atoms": "Au–Au", "length_A": {"at_0_percent": 3.0, "at_the_highest_stress": 4.21}, "its_nearer_atom_from_a_boundary_A": 1.0}, "roomiest_hole": {"at_0_percent": {"radius_to_the_nearest_nucleus_A": 2.3, "that_atom's_first_distance_from_a_boundary_A": 3}, "at_the_highest_stress": {"radius_to_the_nearest_nucleus_A": 2.5, "that_atom's_first_distance_from_a_boundary_A": 1}, "at_18_percent": {"radius_to_the_nearest_nucleus_A": 2.9, "that_atom's_first_distance_from_a_boundary_A": 3}}, "largest_sideways_slip_between_neighbours_A": {"at_the_highest_stress": 0.5, "at_18_percent": 2.0}}}, "the_boundary_with_Bi": {"strain_percent_and_stress_GPa": {"r²SCAN": [[0.0, -3.9], [3.0, 1.1], [6.0, 4.6], [9.0, 6.6], [9.75, 6.9], [10.5, 6.2], [12.0, 4.9], [15.0, 6.0], [18.0, 5.7]], "PBEsol": [[0.0, -4.0], [3.0, 1.6], [6.0, 5.8], [9.0, 8.4], [12.0, 9.7], [12.75, 10.0], [13.5, 9.6], [15.0, 6.6, "not fully relaxed"], [18.0, 6.3, "not fully relaxed"], [21.0, 6.2, "not fully relaxed"]], "RPBE": [[0.0, -3.0], [3.0, 0.9], [6.0, 3.7], [9.0, 5.0], [10.5, 5.5], [11.25, 4.2], [12.0, 3.3, "not fully relaxed"], [15.0, 4.0], [18.0, 3.5, "not fully relaxed"]]}, "strength_GPa": {"r²SCAN": 6.9, "PBEsol": 10.0, "RPBE": 5.5}, "r²SCAN_at_the_highest_stress": {"mean_sideways_stress_GPa": 6.3, "shear_stress_on_the_plane_GPa": 0.0}, "r²SCAN_structures": {"most_stretched_bond": {"atoms": "Au–Au", "length_A": {"at_0_percent": 3.04, "at_the_highest_stress": 4.13}, "its_nearer_atom_from_a_boundary_A": 0.8}, "roomiest_hole": {"at_0_percent": {"radius_to_the_nearest_nucleus_A": 2.2, "that_atom's_first_distance_from_a_boundary_A": 1}, "at_the_highest_stress": {"radius_to_the_nearest_nucleus_A": 2.3, "that_atom's_first_distance_from_a_boundary_A": 3}, "at_18_percent": {"radius_to_the_nearest_nucleus_A": 2.7, "that_atom's_first_distance_from_a_boundary_A": 1}}, "largest_sideways_slip_between_neighbours_A": {"at_the_highest_stress": 0.4, "at_18_percent": 2.6}}}, "result": {"strength_GPa": {"r²SCAN": 6.9, "PBEsol": 10.0, "RPBE": 5.5}, "change_from_the_clean_boundary_percent": {"r²SCAN": -33.6, "PBEsol": -22.2, "RPBE": -23.1}, "agreement": "The methods span 45% of the highest strength. In r²SCAN, PBEsol and RPBE it's weaker than the clean boundary. In r²SCAN, PBEsol and RPBE a boundary rearranged before its highest stress, so that comparison is less sure."}, "structure": {"about": "The bicrystal at its highest stress, relaxed in r²SCAN, in Cartesian Å. Its boundaries began near 0.5 and 0.0 of its height.", "cell": [[4.765, 4.458, 0.0], [-2.383, 4.458, 0.0], [0.0, 0.0, 27.276]], "atoms": ["Au 3.70 5.79 0.60", "Au 1.43 7.41 1.25", "Au 1.34 4.55 1.85", "Au -1.03 6.13 2.47", "Au -1.02 3.28 2.97", "Au 3.75 4.87 3.57", "Au 1.36 6.45 4.16", "Au 1.33 3.61 4.73", "Au -1.06 5.18 5.31", "Au -1.08 2.31 5.90", "Au 1.28 8.35 6.44", "Au 1.27 5.46 7.06", "Au 1.27 2.62 7.60", "Au -1.15 4.22 8.19", "Au -1.13 1.34 8.80", "Au 1.26 7.39 9.38", "Au 1.30 4.57 9.94", "Au -1.10 6.17 10.52", "Au -1.16 3.30 11.02", "Au 1.00 6.39 13.36", "Au 1.18 3.65 12.65", "Au -1.32 3.14 14.23", "Au 0.95 1.52 14.88", "Au 1.04 4.38 15.48", "Au 3.41 2.79 16.10", "Au 3.40 5.65 16.61", "Au -1.37 4.06 17.20", "Au 1.03 2.47 17.80", "Au 1.05 5.32 18.36", "Au 3.44 3.75 18.95", "Au 3.47 6.61 19.54", "Au 1.10 0.57 20.07", "Au 1.11 3.46 20.70", "Au 1.11 6.30 21.23", "Au 3.53 4.70 21.83", "Au 3.51 7.59 22.43", "Au 1.12 1.53 23.02", "Au 1.08 4.35 23.57", "Au 3.48 2.75 24.15", "Au 3.54 5.61 24.65", "Au 1.39 2.53 27.01", "Au 1.20 5.27 26.29", "Bi 4.00 4.85 12.60", "Bi -1.62 4.09 26.24"]}, "notes_on_the_results": {"doubts": ["In r²SCAN, PBEsol and RPBE, the boundary with Bi left its starting form before its highest stress, as neighbours slid by over 1 Å, so that is a rearranged structure's."]}, "run_times": ["r²SCAN stresses of the perfect crystal, for its lattice, in VASP (1 atoms): 105 s on 16 vCPUs (AMD EPYC).", "PBEsol stresses of the perfect crystal, for its lattice, in VASP (1 atoms): 40 s on 16 vCPUs (AMD EPYC).", "RPBE stresses of the perfect crystal, for its lattice, in VASP (1 atoms): 52 s on 16 vCPUs (AMD EPYC).", "r²SCAN relaxation in VASP, 18 runs (44 atoms): 1,332 to 7,090 s each on 32 vCPUs (AMD EPYC, Intel Xeon).", "PBEsol relaxation in VASP, 21 runs (44 atoms): 508 to 8,084 s each on 32 vCPUs (AMD EPYC, Intel Xeon).", "RPBE relaxation in VASP, 17 runs (44 atoms): 626 to 4,712 s each on 32 vCPUs (AMD EPYC, Intel Xeon)."]}